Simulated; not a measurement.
{"formula": "Nb3Si(PO4)6", "space_group": "R3", "property": "effective masses", "method": {"name": "r²SCAN without spin–orbit coupling or phonons, as the bare bands' conductivity masses, averaged over each edge's carriers at 300 K", "program": "The DFT code and BoltzTraP2 26.3.1", "known_error": "We have no test on magnets or on bands as narrow as its electrons' and holes', whose masses depend strongly on the functional, and whose real carriers often hop as small polarons."}, "notes": ["A carrier's mass is the harmonic mean over directions.", "The distance to the next band is the least at one k-point, among the states within 0.1 eV of the edge.", "A density-of-states mass is that of one band with both spins which would hold as many carriers.", "The moments are held in their order, which a real crystal may have lost at 300 K. Another order, even of nearly the same energy, can halve or double a heavy mass.", "Coordinates of k are in the reciprocal axes of the conventional cell.", "The remaining notes are on the crystal's structure and ground state.", "r²SCAN can choose the wrong magnetic order, or give one to a crystal that really has none."], "caution": "Some of these results are doubtful; see the notes after them.", "values": {"electron_mass_mₑ": 3.7, "electron_masses_by_direction_mₑ": {"in the ab plane": 4.4, "along c": 2.8}, "electron_density_of_states_mass_mₑ": 5.7, "effective_density_of_conduction_states_at_300_K_per_cm3": 3.4e+20, "conduction_bottom_at": "zone-boundary point k = (0, 0.5, 1)", "distance_to_the_next_conduction_band_of_its_spin_eV": 0.0, "distance_to_the_conduction_bottom_of_the_other_spin_eV": 0.11, "hole_mass_mₑ": 13, "hole_masses_by_direction_mₑ": {"in the ab plane": 27, "along c": 6.4}, "hole_density_of_states_mass_mₑ": 4.2, "effective_density_of_valence_states_at_300_K_per_cm3": 2.2e+20, "valence_top_at": "Γ", "distance_to_the_next_valence_band_of_its_spin_eV": "over 3", "distance_to_the_valence_top_of_the_other_spin_eV": "over 3"}, "structure": {"cell": {"a": 8.557, "c": 21.69}, "sites": [["Nb", "3a", 0, 0, 0], ["Nb", "3a", 0, 0, 0.2176], ["Nb", "3a", 0, 0, 0.498], ["Si", "3a", 0, 0, 0.7158], ["P", "9b", 0.0527, 0.3614, 0.7754], ["P", "9b", 0.0632, 0.6719, 0.2794], ["O", "9b", 0.0081, 0.1917, 0.0528], ["O", "9b", 0.036, 0.8389, 0.5542], ["O", "9b", 0.0172, 0.1726, 0.7645], ["O", "9b", 0.061, 0.8472, 0.2718], ["O", "9b", 0.153, 0.4629, 0.1175], ["O", "9b", 0.1505, 0.684, 0.6185], ["O", "9b", 0.1692, 0.4439, 0.8325], ["O", "9b", 0.1711, 0.6834, 0.3363]], "relaxed_in": "r²SCAN", "starting_structure": "a guess, made by putting other elements into another crystal's structure, and relaxing or resizing it with learned potentials"}, "ground_state": {"method": "r²SCAN", "program": "dft", "energy_above_hull_meV_per_atom": 3, "magnetic_order": "ferromagnetic", "kind_of_order_is_decided_in_this_method": false}, "notes_on_the_results": {"notes": ["Holes, whose edge lies at Γ: 26.9 mₑ in the ab plane and 6.37 along c, with a harmonic mean of 13.0. Their density-of-states mass, that of one band with both spins which would hold as many carriers as all their valleys do, is 4.24 mₑ. At the edge's own wavevector, the next band of its spin lies 3.39 eV lower. Among the states within 0.1 eV of the edge, that vertical distance falls to about 3.32 eV. The other spin's edge lies about 3.39 eV lower.", "The gap of these bands, 0.21 eV, is well under HSE06's, 1.17, but HSE06 can overstate the gaps of such compounds, so either may be the nearer.", "The real crystal may be a metal, without these band edges.", "The remaining notes are on the crystal's structure and ground state.", "The magnetic order is undecided, since the lowest states are too close to rank with confidence. The spins lie 8.6 Å or more apart and hardly couple, so they would be paramagnetic at all but the lowest temperatures.", "Without a U, the gap in r²SCAN of a compound with moments on an open d shell can be several times too narrow."]}, "run_times": {"this_property": ["r²SCAN single point with band energies, 5 runs (34 atoms, 98 k-points, spin-polarised): from 46 s (bands at 23 k-points) to 5.2 min (bands at 272 k-points) on 16 vCPUs (AMD EPYC), summing to 18 min.", "BoltzTraP2, band interpolation and Boltzmann transport (34 atoms, 13 bands, 444 irreducible k-points): 5 s on 4 vCPUs (Intel Xeon).", "Together these used 4.9 vCPU-hours."]}}